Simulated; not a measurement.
{"formula": "YZr2Rh2", "space_group": "I4/mmm", "property": "plasma frequency and Fermi velocity", "method": {"name": "r²SCAN", "program": "The DFT code and BoltzTraP2 26.3.1", "known_error": "In our tests on 28 metals, its plasma frequencies missed the measured ones by 13% in the median and were mostly too high, most of all in the magnets Fe and FeSn, at 1.7 and 2.6 times the measured."}, "notes": ["BoltzTraP2 interpolated the bands from 2767 irreducible k-points. The sums over the Fermi surface are at 300 K, without spin–orbit coupling. The plasma frequency is Drude's, unscreened. All electrons are taken to have one mean free path λ, which isn't calculated. Correlations that make electrons heavier are left out."], "values": {"plasma_frequency_eV": 3.26, "rms_fermi_velocity_1e5_m_per_s": 3.49, "resistivity_times_mean_free_path_1e-16_ohm_m2": 17.5, "lowest_plasma_frequency_eV": 3.12, "highest_plasma_frequency_eV": 3.52, "resistivity_times_mean_free_path_along_best_axis_1e-16_ohm_m2": 15.8, "resistivity_times_mean_free_path_along_worst_axis_1e-16_ohm_m2": 18.5}, "structure": {"cell": {"a": 4.52, "c": 10.699}, "sites": [["Y", "2a", 0, 0, 0], ["Zr", "4d", 0, 0.5, 0.25], ["Rh", "4e", 0, 0, 0.3812]], "relaxed_in": "r²SCAN", "starting_structure": "a guess, made by putting other elements into a known structure and scaling its cell"}, "ground_state": {"method": "r²SCAN", "program": "dft", "energy_above_hull_meV_per_atom": 92, "magnetic_order": "none"}, "notes_on_the_results": {"notes": ["The plasma frequency is 3.12 eV in the ab plane and 3.52 along c, with a root mean square of 3.26. On their own k-mesh, these sums have 0.73 states per eV and atom at the Fermi level.", "The resistivity times λ is 18.5 × 10⁻¹⁶ Ω m² in the ab plane and 15.8 along c, with a harmonic mean of 17.5."]}, "run_times": {"this_property": ["r²SCAN single point with band energies, 7 runs (5 atoms, 400 k-points): from 9 s (bands at 66 k-points) to 24 s (bands at 320 k-points) on 4 vCPUs (AMD EPYC), summing to 2.0 min.", "r²SCAN single point with band energies, 3 runs (5 atoms, 400 k-points): from 12 s (bands at 1,384 k-points) to 13 s (bands at 1,183 k-points) on 16 vCPUs (AMD EPYC), summing to 37 s.", "BoltzTraP2, band interpolation and Boltzmann transport, 5 runs (5 atoms, 4 bands): from 3 s (66 irreducible k-points) to 65 s (2,767 irreducible k-points) on 4 vCPUs (AMD EPYC), summing to 85 s.", "Together these used 23 vCPU-minutes."]}}